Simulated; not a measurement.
{"formula": "FrInPb", "space_group": "P4/nmm", "property": "Bader charges", "method": {"name": "r²SCAN, with Bader's analysis of the density", "program": "our DFT code", "known_error": "In our tests on over 100 crystals, our DFT code's and VASP's mean charges of an element differed by 0.01 e in the median, and by about 0.3 e at most, in perchlorates, where our DFT code's match a calculation with all the electrons."}, "notes": ["A Bader charge is not an oxidation state: in a salt it's usually smaller, and in an alloy it also counts how the atoms share the space.", "Our own script averages the atoms' charges, and gives any maximum of the density on a bond between two like atoms of a non-metal or metalloid to those atoms.", "Electrons between the atoms, as in an electride, count as an atom's unless the density has a maximum there.", "The values leave out spin–orbit coupling.", "The remaining notes are on the crystal's structure and ground state.", "Nearly all the compounds of Fr from which the hull is built are copies of like elements' compounds, so a missing competing phase is likelier than usual."], "values": {"mean_charges_e": {"Fr": 0.63, "In": 0.02, "Pb": -0.65}, "mean_basin_volumes_Å3": {"Fr": 49.6, "In": 30.5, "Pb": 44.6}}, "structure": {"origin_choice": 2, "cell": {"a": 5.091, "c": 9.629}, "sites": [["Fr", "2c", 0.25, 0.25, 0.3409], ["In", "2a", 0.75, 0.25, 0], ["Pb", "2c", 0.25, 0.25, 0.8116]], "relaxed_in": "r²SCAN", "starting_structure": "a guess, made by putting other elements into another crystal's structure, with its cell estimated from like compounds, by learned potentials and a fit to DFT's volumes"}, "ground_state": {"method": "r²SCAN", "program": "our DFT code", "energy_above_hull_meV_per_atom": 14, "magnetic_order": "none"}, "notes_on_the_results": {"notes": ["The remaining notes are on the crystal's structure and ground state.", "Spin–orbit coupling takes the ground state's density of states at the Fermi level from 0.27 to 0.14 per eV per atom."]}, "run_times": {"this_property": ["Our DFT code, r²SCAN single point with Bader charges (6 atoms, 384 k-points): 18 s on 4 vCPUs (AMD EPYC)."]}}